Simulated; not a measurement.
{"formula": "Mn2Co4GaSi", "space_group": "R-3m", "property": "Bader charges", "method": {"name": "r²SCAN, with Bader's analysis of the density", "program": "our DFT code", "known_error": "In our tests on over 100 crystals, our DFT code's and VASP's mean charges of an element differed by 0.01 e in the median, and by about 0.3 e at most, in perchlorates, where our DFT code's match a calculation with all the electrons."}, "notes": ["A Bader charge is not an oxidation state: in a salt it's usually smaller, and in an alloy it also counts how the atoms share the space.", "Our own script averages the atoms' charges, and gives any maximum of the density on a bond between two like atoms of a non-metal or metalloid to those atoms.", "Electrons between the atoms, as in an electride, count as an atom's unless the density has a maximum there.", "The remaining notes are on the crystal's structure and ground state.", "r²SCAN can give a metal moments that are too large, or that the real one lacks, and can choose the wrong order."], "values": {"mean_charges_e": {"Mn": 0.57, "Co": -0.38, "Ga": 0.21, "Si": 0.17}, "mean_basin_volumes_Å3": {"Mn": 9.8, "Co": 11.6, "Ga": 11.5, "Si": 11.6}}, "structure": {"cell": {"a": 3.977, "c": 19.493}, "sites": [["Mn", "6c", 0, 0, 0.2506], ["Co", "6c", 0, 0, 0.1276], ["Co", "6c", 0, 0, 0.3781], ["Ga", "3a", 0, 0, 0], ["Si", "3b", 0, 0, 0.5]], "relaxed_in": "r²SCAN", "starting_structure": "a guess, made by putting other elements into another crystal's structure, and relaxing or resizing it with learned potentials"}, "ground_state": {"method": "r²SCAN", "program": "our DFT code", "energy_above_hull_meV_per_atom": 0, "magnetic_order": "ferromagnetic"}, "run_times": {"this_property": ["Our DFT code, r²SCAN single point with Bader charges (8 atoms, 1,323 k-points, spin-polarised): 19 s on 16 vCPUs (AMD EPYC)."]}}